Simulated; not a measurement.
{"material": "P4/nmm PaAs₂(001) on C2/m Al₂O₃(100)", "family": "metals on semiconductors and insulators", "design": {"substrate": "Al2O3 C2/m", "film": "PaAs2", "fit": 1}, "method": "One abrupt interface between two stoichiometric slabs in vacuum, at 0 K, with the film strained to the substrate. Indices are on the axes of each space group's standard setting. Each crystal was relaxed beforehand in r²SCAN+rVV10 in VASP. The learned potential PET-MAD ranked its faces and endings, and with D3 chose the arrangement, and but for magnetic metals and some other magnets set the film's thinning and inner displacements and each slab's far face, which DFT holds as they are. r²SCAN+rVV10 in our DFT code (PAW, 480 eV, dipole correction) relaxed up to 6 Å on each side of the interface, and the same atoms of each slab alone, for up to three pairs of endings. The values are those of the pair with the highest work of separation less the cost of its two cuts, which is the potential's less what the bare slabs gain in DFT. Band edges are those of the unstrained bulk crystals in HSE06, plus any spin–orbit shift from r²SCAN in VASP, lined up by the atoms' potentials in each slab's middle, and followed to the interface along any field there.", "check_against_measurements": {"summary": "The barriers were compared with published measurements on 249 pairs, whatever face was measured and with a pair's two barriers related by its measured gap, and were 0.45 eV off for electrons and 0.53 for holes (root mean square), with the largest misses on wide gaps. Their differences between two substrates under one metal beat predicting none, though for electrons only narrowly without the gaps of over 5 eV, but those between two metals on one substrate didn't: they were 0.44 eV off against 0.38, though 70% of those measured at 0.2 eV or more had the right sign. The works were compared with those of 62 pairs, mostly from liquid drops on ceramics or glass and then raised by 28% (the median by which the solid metals' calculated surface energies exceed their liquids' measured surface tensions), and were 0.76 J/m² too high on average, most of all on nitrides, SiC and diamond, and their differences were worse than predicting none (1.04 against 0.54 J/m²). The dipole is unchecked. Where two metals' barriers were calculated to differ by 0.65 eV or more, the measured difference was typically a third of that, so a ranking of metals is the calculation's, and may not hold in real contacts. The 25 electron barriers that were calculated at 0.6 eV or less, with 1.5 eV or more for holes, were 0.5 eV too low on average. About a fifth of the library was added after this comparison: most of its magnets, ordered alloys and semimetals, every crystal of over 24 atoms, and those with Pr, Nd or a noble gas. Eleven electron barriers with those metals, seven of them Cr's, were then 0.77 eV off, or 0.43 without Cr on BN, which was 2.2 eV too low. Three more were stopped unfinished.", "properties": {"electron barrier": {"bar": "missed, with an error in a change of substrate of 0.63 eV, against a bar of 0.40 and 1.31 for predicting no change", "least_change_taken_as_resolved": "0.65 eV"}, "hole barrier": {"bar": "missed, with an error in a change of substrate of 0.80 eV, against a bar of 0.40 and 1.71 for predicting no change", "least_change_taken_as_resolved": "0.8 eV"}}, "failed": {"a barrier's change between two metals on one substrate": "an error of 0.44 eV, against a bar of 0.40 and 0.38 for predicting no change", "work of separation": "an error in a change of 1.04 J/m², against a bar of 0.45 and 0.54 for predicting no change"}}, "known_limit": "Against measurements of liquid metals on crystals with a gap, this method's works of separation did worse than predicting no change. They are those of ideal, clean faces, and can be many times the measured ones, above all on diamond, SiC and nitrides. Our DFT code often warns that a k-mesh, which is shifted off Γ, lacks the crystal's symmetry. For 107 bulk crystals with that warning, the HSE06 gaps were within 0.1 eV of VASP's. Its effect on the slabs is untested.", "warnings": ["Nothing tests whether the two crystals would react, or whether this interface could be grown. Other faces, endings or oxygen contents can give very different values."], "substrate": {"formula": "Al2O3", "space_group": "C2/m", "lattice_lengths_A": [11.754, 2.903, 5.61], "face": "(100)", "cells_in_the_ending": 1, "outer_planes_before_relaxing": "AlO₂, Al at 0.9 Å, O₂ at 2.0 Å", "hse06_gap_eV": 6.64, "r2scan_rvv10_gap_without_spin_orbit_coupling_eV": 5.57, "spin_orbit_coupling_included": false, "bare_ionisation_energy_eV": 7.94, "bare_electron_affinity_eV": 1.3}, "film": {"formula": "PaAs2", "space_group": "P4/nmm", "lattice_lengths_A": [3.998, 3.998, 8.139], "face": "(001)", "cells_in_the_ending": 1, "outer_planes_before_relaxing": "As, Pa at 0.7 Å, As₂ at 2.9 Å", "note": "The lattice lengths are the unstrained crystal's, and the bare levels the strained film's.", "bare_work_function_eV": 4.69}, "fit": "2 cells of PaAs₂(001) on 2 of Al₂O₃(100), with [1-10] along [001], in 32.6 Å² and 104 atoms; the film is strained by +2.7% and −0.8% in the plane and −0.5% along its normal", "values": {"electron_barrier_eV": 3.53, "hole_barrier_eV": 3.11, "work_of_separation_J_per_m2": 0.37, "shortest_distance_across_A": 3.18, "interface_dipole_eV": -0.14}, "standard_errors": {}, "definitions": {"electron_barrier_eV": "The substrate's conduction edge less the Fermi level.", "hole_barrier_eV": "The Fermi level less the substrate's valence edge.", "work_of_separation_J_per_m2": "The energy to part the interface into two relaxed slabs, with the film still strained.", "shortest_distance_across_A": "The shortest distance between an atom of the substrate and one of the film.", "interface_dipole_eV": "How far joining raises the film's levels against the substrate's, from where a common vacuum level puts them."}, "search": ["the learned potential PET-MAD, with D3's dispersion, relaxed 32 placings, and has a work of separation of 0.57 J/m² for this one", "Al₂O₃ ends, before relaxing and in one cell of its face, in AlO₂, Al at 0.9 Å, O₂ at 2.0 Å", "PaAs₂ ends, before relaxing and in one cell of its face, in As, Pa at 0.7 Å, As₂ at 2.9 Å"], "other_endings": [], "bonding": "shortest distance across 3.18 Å (As–Al, the film's atom first); contacts within 1.17 times their covalent radii and 0.7 Å of both atoms' shortest: none", "structure": {"cell_A": [[0.0, 5.61, 0.0], [-5.806, 0.0, 0.0], [0.0, 0.0, 51.2]], "symbols": "O O Al Al O O Al Al O O O O Al Al O O Al Al O O O O Al Al O O Al Al O O O O Al Al O O Al Al O O O O Al Al O O Al Al O O O O Al Al O O Al Al O O O O Al Al O O Al Al O O O O Al Al O O Al Al O O As Pa As As Pa As As Pa As As Pa As As Pa As As Pa As As Pa As As Pa As", "substrate_atoms": 80, "positions_from_the_learned_potential_A": [[-1.45, 1.14, 6.73], [-1.45, 4.31, 6.75], [-2.9, 5.53, 6.99], [-1.45, 2.72, 7.57], [-2.9, 2.7, 8.58], [-2.9, 5.56, 8.81], [-1.45, 5.52, 9.77], [-2.9, 2.8, 10.46], [-1.45, 3.97, 10.56], [-1.45, 1.45, 10.66], [-2.9, 2.64, 12.41], [-0.0, 0.11, 12.54], [-1.45, 1.28, 12.58], [-2.9, 4.16, 13.35], [-1.45, 4.11, 14.33], [-1.45, 1.41, 14.44], [-2.9, 1.36, 15.42], [-1.45, 4.23, 16.19], [-2.9, 5.41, 16.23], [-0.0, 2.88, 16.36], [-1.45, 4.06, 18.11], [-1.45, 1.53, 18.24], [-2.9, 2.71, 18.28], [-1.45, 5.59, 19.05], [-2.9, 5.54, 20.03], [-2.9, 2.83, 20.14], [-1.45, 2.78, 21.12], [-2.9, 0.05, 21.89], [-1.45, 1.23, 21.93], [-1.45, 4.31, 22.06], [-2.91, 5.48, 23.82], [-5.8, 2.97, 23.93], [-1.45, 4.14, 23.99], [-2.91, 1.42, 24.7], [-1.45, 1.38, 25.66], [-1.45, 4.24, 25.88], [-0.01, 4.22, 26.88], [-1.45, 1.4, 27.44], [-0.01, 2.64, 27.73], [-0.01, 0.17, 27.75], [-4.35, 1.14, 6.73], [-4.35, 4.31, 6.75], [-5.81, 5.53, 6.99], [-4.35, 2.72, 7.57], [-5.81, 2.7, 8.58], [-5.8, 5.56, 8.81], [-4.35, 5.52, 9.77], [-5.8, 2.8, 10.46], [-4.35, 3.97, 10.56], [-4.35, 1.45, 10.66], [-5.81, 2.64, 12.41], [-2.9, 0.11, 12.54], [-4.35, 1.28, 12.58], [0.0, 4.16, 13.35], [-4.35, 4.11, 14.33], [-4.35, 1.41, 14.44], [0.0, 1.36, 15.42], [-4.35, 4.23, 16.19], [0.0, 5.41, 16.23], [-2.9, 2.88, 16.36], [-4.35, 4.06, 18.11], [-4.35, 1.53, 18.24], [0.0, 2.71, 18.28], [-4.35, 5.59, 19.05], [0.0, 5.54, 20.03], [0.0, 2.83, 20.14], [-4.35, 2.78, 21.12], [0.0, 0.05, 21.89], [-4.35, 1.23, 21.93], [-4.35, 4.31, 22.06], [-5.8, 5.48, 23.82], [-2.91, 2.97, 23.93], [-4.35, 4.14, 23.99], [-5.79, 1.41, 24.7], [-4.35, 1.38, 25.71], [-4.35, 4.23, 25.89], [-2.89, 4.22, 26.88], [-4.35, 1.4, 27.56], [-2.89, 2.64, 27.73], [-2.89, 0.17, 27.75], [-1.45, 1.43, 44.47], [-1.45, 4.23, 43.73], [-2.9, 2.82, 41.52], [-5.8, 2.82, 41.52], [-1.44, 1.43, 39.27], [-1.44, 4.23, 38.6], [-1.44, 1.42, 36.34], [-1.44, 4.23, 35.67], [-2.92, 2.82, 33.42], [-5.78, 2.82, 33.42], [-1.44, 1.43, 31.25], [-1.45, 4.23, 30.56], [-4.35, 4.23, 44.47], [-4.35, 1.43, 43.73], [-5.8, 0.01, 41.52], [-2.9, 0.02, 41.52], [-4.34, 4.23, 39.27], [-4.34, 1.43, 38.6], [-4.35, 4.23, 36.34], [-4.35, 1.42, 35.67], [-5.79, 5.61, 33.43], [-2.92, 5.6, 33.42], [-4.35, 4.24, 31.17], [-4.35, 1.43, 30.49]], "relaxed_positions_A": [[-1.45, 1.14, 6.73], [-1.45, 4.31, 6.75], [-2.9, 5.53, 6.99], [-1.45, 2.72, 7.57], [-2.9, 2.7, 8.58], [-2.9, 5.56, 8.81], [-1.45, 5.52, 9.77], [-2.9, 2.8, 10.46], [-1.45, 3.97, 10.56], [-1.45, 1.45, 10.66], [-2.9, 2.64, 12.41], [0.0, 0.11, 12.54], [-1.45, 1.28, 12.58], [-2.9, 4.16, 13.35], [-1.45, 4.11, 14.33], [-1.45, 1.41, 14.44], [-2.9, 1.36, 15.42], [-1.45, 4.23, 16.19], [-2.9, 5.41, 16.23], [0.0, 2.88, 16.36], [-1.45, 4.06, 18.11], [-1.45, 1.53, 18.24], [-2.9, 2.71, 18.28], [-1.45, 5.59, 19.05], [-2.9, 5.54, 20.03], [-2.9, 2.83, 20.14], [-1.45, 2.78, 21.12], [-2.9, 0.05, 21.89], [-1.45, 1.23, 21.93], [-1.45, 4.31, 22.06], [-2.91, 5.48, 23.81], [-5.8, 2.97, 23.92], [-1.45, 4.14, 24.0], [-2.91, 1.42, 24.7], [-1.45, 1.38, 25.65], [-1.45, 4.24, 25.87], [-0.01, 4.22, 26.88], [-1.45, 1.4, 27.45], [-0.01, 2.63, 27.7], [-0.01, 0.18, 27.72], [-4.35, 1.14, 6.73], [-4.35, 4.31, 6.75], [-5.81, 5.53, 6.99], [-4.35, 2.72, 7.57], [-5.81, 2.7, 8.58], [-5.8, 5.56, 8.81], [-4.35, 5.52, 9.77], [-5.8, 2.8, 10.46], [-4.35, 3.97, 10.56], [-4.35, 1.45, 10.66], [-5.81, 2.64, 12.41], [-2.9, 0.11, 12.54], [-4.35, 1.28, 12.58], [0.0, 4.16, 13.35], [-4.35, 4.11, 14.33], [-4.35, 1.41, 14.44], [0.0, 1.36, 15.42], [-4.35, 4.23, 16.19], [0.0, 5.41, 16.23], [-2.9, 2.88, 16.36], [-4.35, 4.06, 18.11], [-4.35, 1.53, 18.24], [0.0, 2.71, 18.28], [-4.35, 5.59, 19.05], [0.0, 5.54, 20.03], [0.0, 2.83, 20.14], [-4.35, 2.78, 21.12], [0.0, 0.05, 21.89], [-4.35, 1.23, 21.93], [-4.35, 4.31, 22.06], [-5.8, 5.48, 23.81], [-2.91, 2.97, 23.92], [-4.36, 4.14, 24.0], [-5.8, 1.42, 24.7], [-4.36, 1.38, 25.69], [-4.36, 4.24, 25.88], [-2.9, 4.22, 26.88], [-4.36, 1.4, 27.53], [-2.89, 2.63, 27.7], [-2.89, 0.18, 27.72], [-1.45, 1.44, 44.71], [-1.45, 4.25, 43.97], [-2.9, 2.83, 41.76], [-5.81, 2.84, 41.76], [-1.45, 1.44, 39.51], [-1.45, 4.25, 38.84], [-1.45, 1.44, 36.58], [-1.45, 4.24, 35.91], [-2.91, 2.85, 33.68], [-5.79, 2.85, 33.68], [-1.45, 1.44, 31.53], [-1.45, 4.24, 30.75], [-4.35, 4.25, 44.71], [-4.35, 1.44, 43.97], [-5.81, 0.03, 41.76], [-2.9, 0.03, 41.76], [-4.35, 4.25, 39.51], [-4.35, 1.44, 38.84], [-4.35, 4.25, 36.58], [-4.35, 1.44, 35.91], [-5.79, 5.64, 33.68], [-2.91, 5.64, 33.68], [-4.35, 4.24, 31.49], [-4.35, 1.44, 30.72]], "largest_force_eV_per_A": 0.075}, "run_times": ["structure search with the learned potential PET-MAD and D3 (104 atoms): 248 s on 16 vCPUs (AMD EPYC).", "r²SCAN+rVV10 potentials and edges of a bulk crystal in our DFT code (10 atoms): 5 s on 16 vCPUs (Intel Xeon).", "HSE06 band edges of a bulk crystal in our DFT code (10 atoms): 27 s on 16 vCPUs (Intel Xeon).", "r²SCAN+rVV10 relaxation of a slab in our DFT code, 2 runs (24 to 104 atoms): 95 to 2,278 s each on 16 vCPUs (AMD EPYC, Intel Xeon).", "r²SCAN+rVV10 single point of a slab in our DFT code, 2 runs (24 to 104 atoms): 83 to 832 s each on 16 vCPUs (AMD EPYC, Intel Xeon).", "r²SCAN+rVV10 relaxation of a slab in our DFT code (80 atoms): 114 s on 16 vCPUs (Intel Xeon).", "r²SCAN+rVV10 single point of a slab in our DFT code (80 atoms): 162 s on 16 vCPUs (Intel Xeon)."]}